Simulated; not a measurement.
{"property": "how strain changes a point defect's energies", "host": "polar orthorhombic HfO2", "formula": "HfO2", "defect": "C on a site of O paired with a vacancy of O", "symbol": "C_O–v_O", "method": "Plane-wave PAW DFT, in a supercell of 144 sites with one k-point away from Γ, Gaussian smearing of 0.01 eV and no symmetry, at 0 K and without vibrations, dispersion or spin–orbit coupling. Each charge starts from its own lowest site, structure and spin, which a search of many sites, rebonded shapes and random moves had found in r²SCAN and HSE06, without strain and with an older build. HSE06 relaxed the atoms to 0.005 eV/Å without strain, and to 0.01 at each strain of the series. DD-r²SCAN and r²SCAN each moved the atoms again, without strain. Each method has its own lattice and elastic constants, and its cutoff's middle is 510 eV in HSE06, 570 eV in DD-r²SCAN and 570 eV in r²SCAN. DD-r²SCAN is a dielectric-dependent global hybrid on r²SCAN, whose 21.2% of exact exchange is the inverse of r²SCAN's optical permittivity. Each relaxed cell was searched for lower electronic states. A strained one starts from the unstrained structure and magnetic order, so another form may come lower under strain. Dipoles come from the stress less the perfect supercell's, averaged over the defect's own symmetry. Charged formation energies have Kumagai and Oba's correction, with r²SCAN's static permittivity and its slope in the strain. Their dipoles take the band edge's own slope, in place of the program's estimated offset.", "known_error": "Against measurements, and as a share of their mean size, HSE06 missed the volumes of 12 dopants in Si, Ge, GaAs and diamond by 20% on average, the pressure shifts of 16 levels in Si, Ge, GaAs and InP by 19%, and the traceless dipoles of 6 defects in Si and diamond by 26%, with every clear sign right. Most of those levels' shifts are largely the band's own. No other host was checked, and so no oxide or nitride.", "definitions": "Strain and stress are positive in tension. The conventional cell's a lies along x and its b in the plane of x and y, and tensors are listed as xx, yy, zz, yz, xz and xy. The elastic dipole is minus the formation energy's slope in the strain, with the atoms' chemical potentials fixed. The relaxation volume is that energy's slope in the pressure, where 1 Å³ is 6.24 meV/GPa. It's the crystal's change of volume at a fixed number of sites. An atom's listed neighbours are only its nearest, and may leave out bonds that are over about a tenth longer. So these volumes and the series leave out the new site that a vacancy's atom may take elsewhere, which its formation volume and enthalpy would include. A charged defect's values depend on where its electrons go, and have the Fermi level tied to the valence band's top unless they name the conduction band. Where a strain splits either edge, dipoles and slopes take its mean, while the series takes the highest valence state and the lowest conduction one. Under biaxial strain the crystal is a film on the named plane with a free face, and under uniaxial stress a bar along the named direction with free sides, both by linear elasticity. The values hold only for the printed form and its copies under the host's symmetry. Any form on an unlike site or along an unlike bond wasn't strained, though it can lie close in energy and have slopes of the other sign.", "notes": ["By the search it can also take the charge +2, +3, +6 and +8, at which it wasn't strained.", "In HSE06 the correction for the charge's images gives +3 Å³ of the relaxation volume of the charge -4, which is less sure for that."], "host_crystal": {"space_group": "Pca2_1", "a_b_c_Å": {"HSE06": [5.245, 5.034, 5.061], "DD-r²SCAN": [5.226, 5.017, 5.043], "r²SCAN": [5.246, 5.03, 5.059]}, "volume_per_atom_Å3": {"HSE06": 11.14, "DD-r²SCAN": 11.02, "r²SCAN": 11.12}, "bulk_modulus_GPa": {"HSE06": 222, "DD-r²SCAN": 235, "r²SCAN": 223}, "elastic_constants_in_HSE06_GPa": {"C11": 384, "C12": 146, "C13": 108, "C22": 425, "C23": 134, "C33": 416, "C44": 100, "C55": 93, "C66": 137}, "band_gap_eV": {"HSE06": 6.09, "DD-r²SCAN": 6.9, "r²SCAN": 4.94}, "gap_under_pressure_meV_per_GPa": {"HSE06": 8.8, "DD-r²SCAN": 11.3, "r²SCAN": 11.1}, "dipole_to_add_per_unit_charge_for_the_conduction_band_in_HSE06_eV": [-0.1, 2.9, 3.4, 0.0, 0.0, 0.0]}, "states": [{"charge": 0, "net_spin_μB": 0, "structure_in_HSE06": {"point_group_within_0.1_Å": "1", "in_words": "One C has 4 Hf at 2.11 to 2.31 Å, and lies 0.82 Å from a site of O, which in the perfect crystal has 3 neighbours at a mean 2.10 Å. A site of O, which in the perfect crystal has 3 neighbours at a mean 2.10 Å, is empty, with 3 Hf at 2.17 to 2.33 Å from its middle. The host's other largest moves are O by 0.42 Å and O by 0.31 Å.", "nearest_atoms_Å": ["C 0.96 0.19 -0.14", "Hf -0.03 1.70 0.95", "Hf -0.19 -1.11 -1.65", "Hf 2.41 -1.15 0.81", "Hf 2.03 1.40 -1.59", "O -1.66 -2.23 -0.36", "Hf -2.87 -1.24 0.96", "O 0.58 0.38 -2.77"]}, "Bader_charges_and_volumes_in_HSE06": "C -2.08 e and 18.2 Å³; the perfect host's Hf +2.78 e and 9.7 Å³; the perfect host's O -1.39 e and 11.9 Å³", "elastic_dipole_eV": {"HSE06": [-3.4, 10.6, 12.2, -2.5, -4.6, 0.6], "DD-r²SCAN": [-3.5, 11.4, 13.2, -2.5, -4.8, 0.4], "r²SCAN": [-3.1, 10.9, 12.5, -2.4, -4.7, 0.4]}, "relaxation_volume_Å3": {"HSE06": 4.3, "DD-r²SCAN": 4.7, "r²SCAN": 4.7}, "slopes_of_the_formation_energy": {"meV_per_%_of_biaxial_strain": {"(0 0 1)": {"HSE06": -2, "DD-r²SCAN": 0, "r²SCAN": -4}}, "meV_per_%_of_strain_under_uniaxial_stress": {"[1 0 0]": {"HSE06": 85, "DD-r²SCAN": 93, "r²SCAN": 85}}}}, {"charge": -2, "net_spin_μB": 0, "structure_in_HSE06": {"point_group_within_0.1_Å": "1", "in_words": "One C has 4 Hf at 2.08 to 2.15 Å, and lies on a site of O, which in the perfect crystal has 4 neighbours at a mean 2.18 Å. A site of O, which in the perfect crystal has 4 neighbours at a mean 2.18 Å, is empty, with 4 Hf at 2.07 to 2.25 Å from its middle.", "nearest_atoms_Å": ["C -0.07 -0.02 -1.21", "Hf 1.43 -0.91 -0.05", "Hf -1.11 1.35 -0.04", "Hf -1.45 -0.92 -2.52", "Hf 1.14 1.36 2.44", "Hf 1.06 1.30 -2.49", "Hf -1.50 -0.97 2.48"]}, "Bader_charges_and_volumes_in_HSE06": "C -2.00 e and 14.7 Å³", "elastic_dipole_eV": {"HSE06": [4.8, 13.2, 7.4, -0.8, 0.3, 1.6], "DD-r²SCAN": [5.7, 14.2, 8.0, -0.8, 0.4, 1.7], "r²SCAN": [4.9, 13.1, 7.2, -0.8, 0.4, 1.6]}, "relaxation_volume_Å3": {"HSE06": 5.8, "DD-r²SCAN": 6.2, "r²SCAN": 5.9}, "relaxation_volume_with_the_Fermi_level_at_the_conduction_band_Å3": {"HSE06": 3.0, "DD-r²SCAN": 2.5, "r²SCAN": 2.3}, "slopes_of_the_formation_energy": {"meV_per_%_of_biaxial_strain": {"(0 0 1)": {"HSE06": -137, "DD-r²SCAN": -152, "r²SCAN": -137}}, "meV_per_%_of_strain_under_uniaxial_stress": {"[1 0 0]": {"HSE06": 3, "DD-r²SCAN": 0, "r²SCAN": 3}}}}, {"charge": -4, "net_spin_μB": 0, "structure_in_HSE06": {"point_group_within_0.1_Å": "1", "in_words": "One C has 3 Hf at 2.07 to 2.08 Å and 1 Hf at 2.31 Å, and lies 0.43 Å from a site of O, which in the perfect crystal has 3 neighbours at a mean 2.10 Å. A site of O, which in the perfect crystal has 3 neighbours at a mean 2.10 Å, is empty, with 1 Hf at 1.66 Å, 1 Hf at 1.82 Å and 1 Hf at 2.08 Å from its middle. The host's other largest moves are Hf by 0.58 Å and O by 0.33 Å.", "nearest_atoms_Å": ["C 1.14 0.26 -0.10", "Hf -0.48 -0.87 -1.29", "Hf -0.42 1.25 0.85", "Hf 2.29 -1.24 0.78", "Hf -2.80 -1.20 0.90", "Hf 1.90 1.40 -1.67", "O 0.37 0.33 -2.72"]}, "Bader_charges_and_volumes_in_HSE06": "C -2.02 e and 15.3 Å³", "elastic_dipole_eV": {"HSE06": [1.6, 24.8, 22.7, 1.5, -7.4, -2.6], "DD-r²SCAN": [1.7, 25.6, 24.0, 1.2, -8.3, -1.9], "r²SCAN": [2.5, 24.8, 23.2, 1.2, -7.4, -2.9]}, "relaxation_volume_Å3": {"HSE06": 11.2, "DD-r²SCAN": 11.3, "r²SCAN": 11.7}, "relaxation_volume_with_the_Fermi_level_at_the_conduction_band_Å3": {"HSE06": 5.6, "DD-r²SCAN": 4.1, "r²SCAN": 4.6}, "slopes_of_the_formation_energy": {"meV_per_%_of_biaxial_strain": {"(0 0 1)": {"HSE06": -132, "DD-r²SCAN": -129, "r²SCAN": -134}}, "meV_per_%_of_strain_under_uniaxial_stress": {"[1 0 0]": {"HSE06": 93, "DD-r²SCAN": 103, "r²SCAN": 90}}}}], "levels": [{"transition": "(0/-2)", "notes": ["These charges' lowest forms are different centres, on unlike sites, along unlike axes or with their parts exchanged. So this level and its shifts hold only if the defect can move from one to the other."], "above_the_valence_band_eV": {"HSE06": 4.51, "DD-r²SCAN": 4.96, "r²SCAN": 3.69}, "growth_of_its_distance_from_the_valence_band_meV_per_GPa": {"HSE06": 5, "DD-r²SCAN": 5, "r²SCAN": 4}, "growth_of_its_distance_from_the_conduction_band_meV_per_GPa": {"HSE06": 4, "DD-r²SCAN": 7, "r²SCAN": 7}}, {"transition": "(-2/-4)", "notes": ["These charges' lowest forms are different centres, on unlike sites, along unlike axes or with their parts exchanged. So this level and its shifts hold only if the defect can move from one to the other."], "above_the_valence_band_eV": {"HSE06": 5.6, "DD-r²SCAN": 6.1, "r²SCAN": 4.78}, "growth_of_its_distance_from_the_valence_band_meV_per_GPa": {"HSE06": 17, "DD-r²SCAN": 16, "r²SCAN": 18}, "growth_of_its_distance_from_the_conduction_band_meV_per_GPa": {"HSE06": -8, "DD-r²SCAN": -5, "r²SCAN": -7}}], "agreement_of_the_methods": "Each of the defect's volumes and slopes has 3 methods. Of the 13 that aren't close to zero, they agree on every sign, and their range is a median 11% of the largest size. They agree on the order of the charges' volumes.", "series_in_HSE06": {"hydrostatic_pressure": {"volume_change_%": [-1.5, 0.0, 1.5], "pressure_GPa": [3.48, 0.0, -3.15], "band_gap_eV": [6.121, 6.085, 6.062], "charge_0": {"change_in_formation_energy_meV": [89, 0, -91], "mean_distance_from_C_to_its_4_nearest_Hf_Å": [2.184, 2.193, 2.203], "mean_distance_from_an_empty_site_of_O_to_its_neighbours_Å": [2.23, 2.246, 2.263]}, "charge_-2": {"change_in_formation_energy_meV": [125, 0, -119], "mean_distance_from_C_to_its_4_nearest_Hf_Å": [2.102, 2.111, 2.119], "mean_distance_from_an_empty_site_of_O_to_its_neighbours_Å": [2.14, 2.155, 2.17]}, "charge_-4": {"change_in_formation_energy_meV": [232, 0, -223], "mean_distance_from_C_to_its_4_nearest_Hf_Å": [2.14, 2.137, 2.139], "mean_distance_from_an_empty_site_of_O_to_its_neighbours_Å": [1.817, 1.852, 1.867]}, "(0/-2)_between_different_centres_above_the_valence_band_eV": [4.525, 4.507, 4.493], "(-2/-4)_between_different_centres_above_the_valence_band_eV": [5.658, 5.604, 5.552]}, "biaxial_strain_on_(0 0 1)": {"strain_%": [-2.0, -1.0, 0.0, 1.0, 2.0], "stress_GPa": [-10.51, -5.04, 0.0, 4.52, 8.34], "volume_change_per_unit_strain": 1.42, "band_gap_eV": [6.093, 6.098, 6.085, 6.081, 6.102], "rise_of_the_valence_top_beyond_its_mean_slope_meV": [17, -2, 0, -3, -18], "charge_0": {"change_in_formation_energy_meV": [-31, -7, 0, -11, -42], "mean_distance_from_C_to_its_4_nearest_Hf_Å": [2.175, 2.184, 2.193, 2.202, 2.211], "mean_distance_from_an_empty_site_of_O_to_its_neighbours_Å": [2.215, 2.231, 2.246, 2.262, 2.277]}, "charge_-2": {"change_in_formation_energy_meV": [205, 133, 0, -139, -271], "mean_distance_from_C_to_its_4_nearest_Hf_Å": [2.094, 2.102, 2.111, 2.119, 2.127], "mean_distance_from_an_empty_site_of_O_to_its_neighbours_Å": [2.126, 2.141, 2.155, 2.17, 2.185]}, "charge_-4": {"change_in_formation_energy_meV": [82, 107, 0, -141, -280], "mean_distance_from_C_to_its_4_nearest_Hf_Å": [2.134, 2.139, 2.137, 2.14, 2.144], "mean_distance_from_an_empty_site_of_O_to_its_neighbours_Å": [1.813, 1.819, 1.852, 1.87, 1.879]}, "(0/-2)_between_different_centres_above_the_valence_band_eV": [4.625, 4.577, 4.507, 4.443, 4.393], "(-2/-4)_between_different_centres_above_the_valence_band_eV": [5.542, 5.591, 5.604, 5.603, 5.6]}, "uniaxial_stress_along_[1 0 0]": {"strain_%": [-1.0, 0.0, 1.0], "stress_GPa": [-3.36, 0.0, 3.11], "volume_change_per_unit_strain": 0.54, "band_gap_eV": [6.071, 6.085, 6.102], "charge_0": {"change_in_formation_energy_meV": [-91, 0, 79], "mean_distance_from_C_to_its_4_nearest_Hf_Å": [2.19, 2.193, 2.196], "mean_distance_from_an_empty_site_of_O_to_its_neighbours_Å": [2.239, 2.246, 2.253]}, "charge_-2": {"change_in_formation_energy_meV": [-6, 0, 0], "mean_distance_from_C_to_its_4_nearest_Hf_Å": [2.106, 2.111, 2.115], "mean_distance_from_an_empty_site_of_O_to_its_neighbours_Å": [2.149, 2.155, 2.161]}, "charge_-4": {"change_in_formation_energy_meV": [-107, 0, 83], "mean_distance_from_C_to_its_4_nearest_Hf_Å": [2.143, 2.137, 2.138], "mean_distance_from_an_empty_site_of_O_to_its_neighbours_Å": [1.817, 1.852, 1.858]}, "(0/-2)_between_different_centres_above_the_valence_band_eV": [4.55, 4.507, 4.468], "(-2/-4)_between_different_centres_above_the_valence_band_eV": [5.553, 5.604, 5.646]}}, "run_times": ["HSE06 relaxation and search for lower states of the perfect supercell, in the DFT code (144 atoms): 43 s on one H200.", "HSE06 relaxation and search for lower states, in the DFT code, 3 runs (143 atoms): 52 to 59 s each on one H200.", "HSE06 relaxations and searches for lower states under strain of the perfect supercell, in the DFT code, 3 runs (144 atoms): 71 to 142 s each on one H200.", "HSE06 relaxations and searches for lower states under strain, in the DFT code, 3 runs (143 atoms): 292 to 340 s each on one H200.", "DD-r²SCAN relaxation and search for lower states of the perfect supercell, in the DFT code (144 atoms): 57 s on one H100.", "DD-r²SCAN relaxation and search for lower states, in the DFT code, 3 runs (143 atoms): 61 to 86 s each on one H200.", "r²SCAN relaxation and search for lower states of the perfect supercell, in the DFT code (144 atoms): 171 s on 16 vCPUs (AMD EPYC).", "r²SCAN relaxation and search for lower states, in the DFT code, 3 runs (143 atoms): 199 to 429 s each on 16 vCPUs (AMD EPYC)."]}